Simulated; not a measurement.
{"material": "amorphous Si₄₈Y₄₄Ta₈ oxynitride with 30% N", "family": "silicate, aluminate and oxynitride glasses", "design": {"Al": 0, "Mg": 0, "Sr": 0, "La": 0, "Y": 44, "Sc": 0, "Ta": 8, "Ti": 0, "nitrogen": 30}, "nominal_atomic_percent": {"Si": 18.59, "Y": 17.04, "Ta": 3.1, "O": 42.9, "N": 18.38}, "method": "One small cell of this glass, which a learned potential quenched from the melt. r²SCAN in the DFT code relaxed the atoms without spin, in a cell whose volume the potential had set, and HSE06 was run on the result. A gap lies between a cell's highest filled and lowest empty levels at Γ, so tail and defect states count. The formation energy is from the elements' crystals and O₂ and N₂ molecules, with no correction. The quench is many orders of magnitude faster than any real melt's, and the glass has no hydrogen or pores, so a deposited film may be denser or lighter. This composition may crystallise, unmix or lose nitrogen when it is really melted.", "check_against_measurements": "None of these values has been checked against measurements.", "atoms_in_the_cell": {"N": 15, "O": 36, "Si": 15, "Ta": 3, "Y": 14}, "shows_crystalline_order": false, "formation_energy_ev_per_atom": -2.704, "r2scan_gap_ev": 3.374, "hse06_gap_ev": 4.291, "relaxation": {"converged": true, "steps": 8, "energy_change_ev": -0.192, "largest_force_left_ev_per_angstrom": 0.048}, "structure_from_the_learned_potential": {"cubic_cell_side_angstrom": 10.316, "positions_angstrom": {"N": [[1.289, 0.949, 6.043], [5.286, 7.202, 9.899], [8.858, 7.867, 8.183], [6.014, 0.841, 6.98], [3.865, 4.981, 8.942], [0.707, 9.167, 9.023], [8.521, 1.923, 7.894], [3.62, 2.908, 7.579], [9.847, 7.639, 0.633], [7.292, 0.608, 4.148], [0.63, 6.081, 8.961], [6.831, 2.967, 5.969], [0.442, 7.864, 6.051], [2.631, 8.603, 4.686], [1.672, 3.633, 9.896]], "O": [[5.463, 5.363, 6.772], [6.299, 8.427, 1.873], [10.077, 1.79, 3.616], [6.468, 1.415, 0.825], [0.611, 3.462, 7.23], [8.92, 9.82, 6.46], [3.956, 9.934, 8.166], [1.041, 9.787, 1.452], [7.623, 3.5, 3.15], [8.304, 6.43, 2.509], [1.36, 6.139, 4.202], [3.025, 8.787, 0.054], [6.52, 9.747, 9.112], [5.775, 5.323, 3.513], [7.999, 5.686, 0.008], [3.73, 10.017, 2.499], [8.357, 5.106, 7.399], [0.042, 5.072, 1.171], [5.844, 3.941, 1.26], [5.118, 2.679, 3.601], [1.633, 2.495, 1.962], [2.178, 3.059, 4.513], [9.713, 4.398, 5.04], [0.123, 8.373, 3.363], [1.923, 1.041, 10.013], [9.799, 2.111, 0.345], [6.399, 3.075, 8.958], [3.127, 7.405, 7.633], [4.178, 2.485, 10.235], [2.489, 6.107, 0.644], [4.136, 0.463, 4.893], [8.755, 9.721, 1.957], [2.935, 5.109, 6.259], [5.247, 8.41, 4.256], [5.757, 8.273, 7.055], [8.075, 7.378, 5.522]], "Si": [[1.722, 9.755, 10.245], [1.277, 5.266, 10.306], [9.138, 8.201, 6.494], [10.081, 8.835, 1.832], [5.512, 9.74, 7.774], [6.043, 3.814, 2.938], [10.212, 7.637, 9.211], [4.101, 4.586, 7.291], [1.164, 7.727, 4.485], [3.982, 9.394, 3.969], [1.116, 2.261, 0.463], [6.894, 2.227, 7.53], [9.087, 6.191, 1.126], [5.777, 2.696, 0.137], [3.269, 3.404, 9.237]], "Ta": [[3.514, 6.929, 9.453], [5.904, 1.488, 5.024], [2.044, 2.632, 6.341]], "Y": [[2.097, 9.4, 7.032], [9.222, 1.554, 5.658], [4.342, 7.047, 5.745], [8.355, 1.556, 2.234], [0.66, 5.596, 6.484], [6.207, 6.352, 1.452], [6.935, 6.618, 8.27], [1.87, 0.994, 3.552], [0.624, 4.138, 3.329], [7.665, 4.975, 5.235], [8.687, 10.211, 8.734], [5.136, 9.631, 0.617], [7.443, 8.68, 3.677], [9.276, 3.783, 8.831]]}}, "structure_relaxed_by_dft": {"cubic_cell_side_angstrom": 10.316, "positions_angstrom": {"N": [[1.312, 0.956, 6.01], [5.272, 7.226, 9.919], [8.857, 7.857, 8.166], [6.079, 0.808, 6.979], [3.825, 5.009, 8.938], [0.699, 9.164, 9.008], [8.55, 1.914, 7.912], [3.594, 2.93, 7.566], [9.84, 7.647, 0.615], [7.33, 0.619, 4.17], [0.605, 6.066, 8.945], [6.906, 2.933, 5.958], [0.437, 7.855, 6.044], [2.636, 8.597, 4.699], [1.662, 3.626, 9.881]], "O": [[5.454, 5.375, 6.772], [6.268, 8.418, 1.902], [10.074, 1.807, 3.609], [6.445, 1.405, 0.827], [0.616, 3.472, 7.236], [8.9, 9.812, 6.447], [3.971, 9.945, 8.148], [0.983, 9.81, 1.436], [7.648, 3.491, 3.104], [8.302, 6.451, 2.495], [1.337, 6.144, 4.193], [3.003, 8.798, 0.061], [6.515, 9.707, 9.135], [5.809, 5.299, 3.485], [7.987, 5.692, 0.002], [3.736, 9.997, 2.515], [8.356, 5.107, 7.392], [0.026, 5.066, 1.164], [5.857, 3.945, 1.23], [5.155, 2.663, 3.587], [1.667, 2.493, 1.964], [2.188, 3.077, 4.525], [9.722, 4.376, 5.023], [0.12, 8.364, 3.357], [1.9, 1.027, 10.014], [9.804, 2.134, 0.389], [6.422, 3.057, 8.963], [3.145, 7.422, 7.655], [4.174, 2.486, 10.228], [2.475, 6.105, 0.664], [4.138, 0.464, 4.916], [8.721, 9.692, 1.998], [2.936, 5.145, 6.246], [5.254, 8.429, 4.295], [5.771, 8.263, 7.068], [8.082, 7.371, 5.511]], "Si": [[1.692, 9.742, 10.25], [1.273, 5.271, 10.291], [9.141, 8.196, 6.488], [10.06, 8.827, 1.836], [5.525, 9.735, 7.787], [6.066, 3.794, 2.91], [10.216, 7.629, 9.196], [4.076, 4.614, 7.29], [1.166, 7.734, 4.487], [3.988, 9.402, 3.991], [1.119, 2.259, 0.474], [6.918, 2.203, 7.53], [9.082, 6.204, 1.112], [5.771, 2.687, 0.126], [3.271, 3.418, 9.227]], "Ta": [[3.509, 6.961, 9.475], [5.908, 1.479, 5.023], [2.03, 2.638, 6.346]], "Y": [[2.115, 9.412, 7.036], [9.154, 1.552, 5.636], [4.336, 7.063, 5.772], [8.375, 1.552, 2.231], [0.675, 5.599, 6.482], [6.212, 6.349, 1.468], [6.937, 6.631, 8.264], [1.873, 1.019, 3.583], [0.654, 4.142, 3.33], [7.68, 4.956, 5.234], [8.659, 10.192, 8.72], [5.11, 9.619, 0.625], [7.441, 8.695, 3.704], [9.265, 3.79, 8.82]]}}, "run_times": ["a learned potential's quench at 7 K/ps in LAMMPS, 4 melts to a run, 4 runs (398 to 400 atoms): 4,417 to 4,590 s each on 4 vCPUs (AMD EPYC).", "a learned potential's quench of 6 small cells in LAMMPS (83 atoms): 324 s on 4 vCPUs (AMD EPYC).", "r²SCAN relaxation, 6 runs (80 to 83 atoms): 30 to 75 s each on 16 vCPUs (AMD EPYC, Intel Xeon).", "r²SCAN single point, 6 runs (80 to 83 atoms): 7 to 14 s each on 16 vCPUs (AMD EPYC, Intel Xeon).", "HSE06 single point, 6 runs (80 to 83 atoms): 18 to 26 s each on 16 vCPUs (AMD EPYC)."]}